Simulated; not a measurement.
{"series": "Adsorption of the methylaluminium chlorides on amorphous Ta₂O₅ with 4.7 OH per nm²", "what_changes": "the number of Cl", "about": "These values are gathered from the members' own records, and the series may have further members that aren't given here. A pair of members is compared in the methods that have both. The methods disagree on it if two put it in opposite orders, each by more than any stated margin, and it's otherwise too close to tell if one is within that margin. Signs are counted likewise. A percentage is null where the mean size is within the margin. Agreement between methods doesn't show that they're right.", "quantities": [{"quantity": "adsorption energy, in eV", "methods_and_checks": ["Plane-wave PAW DFT, with one adsorbate in a periodic slab's cell. A learned potential proposed the poses, r²SCAN+rVV10 relaxed the best, and the other functionals took its lowest structure, which they relaxed again on metals and left as it was elsewhere, so another form may be lower in them. Each value is for the lowest structure found in which the adsorbate stays whole, counted from the clean slab and the free adsorbate, and is negative for binding. A member that reacted in every start, or in effect in its lowest structure, is missing. Reactions weren't searched for and no barrier was calculated, so a member with no remark on a lower product may be only metastable too. Members can also differ in their cell, as each one's coverage shows, and unlike surfaces in their slab's thickness and in how fully they're ended."], "members": [{"member": "AlMe3", "note": "0.8 per nm²; Al bonded to the surface's O at 1.89 Å; counted from a metastable form of the clean slab; counted from the monomer, though its vapour can be largely dimers; its class is unchecked against measurements", "r²SCAN+rVV10": -1.79, "rev-vdW-DF2": -1.56, "RPBE-D3": -1.66, "HSE06-D3": -1.89, "ωB97M-V": -1.74}, {"member": "AlMe2Cl", "note": "0.8 per nm²; Al bonded to the surface's O at 1.83 Å, reaching below the outermost atoms; counted from a metastable form of the clean slab; counted from the monomer, though its vapour can be largely dimers; its class is unchecked against measurements", "r²SCAN+rVV10": -2.14, "rev-vdW-DF2": -1.86, "RPBE-D3": -1.86, "HSE06-D3": -2.3, "ωB97M-V": -2.16}, {"member": "AlCl3", "note": "0.8 per nm²; Cl bonded to the surface's Ta at 2.54 Å, hydrogen-bonded, with 1 Al–Cl bond much stretched, reaching below the outermost atoms; counted from a metastable form of the clean slab; counted from the monomer, though its vapour can be largely dimers; its class is unchecked against measurements; its own record has a doubt", "r²SCAN+rVV10": -2.63, "rev-vdW-DF2": -2.28, "RPBE-D3": -2.04, "HSE06-D3": -2.81, "ωB97M-V": -2.67}], "agreement": {"margin": 0.05, "all methods": {"on_each_member's_sign": {"agree": 3, "disagree": 0}, "on_each_pair's_order": {"agree": 3, "disagree": 0}}, "rev-vdW-DF2 against r²SCAN+rVV10": {"on_each_member's_sign": {"agree": 3, "disagree": 0}, "on_each_pair's_order": {"agree": 3, "disagree": 0}, "mean_difference": 0.287, "mean_absolute_difference_as_percent_of_the_mean_size": 13.1, "mean_absolute_difference_in_changes_between_members_as_percent_of_their_mean_size": 14.3}, "RPBE-D3 against r²SCAN+rVV10": {"on_each_member's_sign": {"agree": 3, "disagree": 0}, "on_each_pair's_order": {"agree": 3, "disagree": 0}, "mean_difference": 0.333, "mean_absolute_difference_as_percent_of_the_mean_size": 15.2, "mean_absolute_difference_in_changes_between_members_as_percent_of_their_mean_size": 54.8}, "HSE06-D3 against r²SCAN+rVV10": {"on_each_member's_sign": {"agree": 3, "disagree": 0}, "on_each_pair's_order": {"agree": 3, "disagree": 0}, "mean_difference": -0.147, "mean_absolute_difference_as_percent_of_the_mean_size": 6.7, "mean_absolute_difference_in_changes_between_members_as_percent_of_their_mean_size": 9.5}, "ωB97M-V against r²SCAN+rVV10": {"on_each_member's_sign": {"agree": 3, "disagree": 0}, "on_each_pair's_order": {"agree": 3, "disagree": 0}, "mean_difference": -0.00333, "mean_absolute_difference_as_percent_of_the_mean_size": 1.7, "mean_absolute_difference_in_changes_between_members_as_percent_of_their_mean_size": 10.7}}}]}